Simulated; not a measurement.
{"formula": "Mg4B6O13", "space_group": "I-43m", "property": "Bader charges", "method": {"name": "r²SCAN, with Bader's analysis of the density", "program": "our DFT code", "known_error": "In our tests on over 100 crystals, our DFT code's and VASP's mean charges of an element differed by 0.01 e in the median, and by about 0.3 e at most, in perchlorates, where our DFT code's match a calculation with all the electrons."}, "notes": ["Sites are numbered by element in the order of the structure's list, and are given only where an element's atoms differ by 0.05 e or more.", "A Bader charge is not an oxidation state: in a salt it's usually smaller, and in an alloy it also counts how the atoms share the space.", "Our own script averages the atoms' charges, and gives any maximum of the density on a bond between two like atoms of a non-metal or metalloid to those atoms.", "The remaining notes are on the crystal's structure and ground state.", "The gap in r²SCAN is typically 20 to 30% too narrow, by our tests."], "structure": {"cell": {"a": 7.48}, "sites": [["Mg", "8c", 0.1552, 0.1552, 0.1552], ["B", "12d", 0.25, 0.5, 0], ["O", "2a", 0, 0, 0], ["O", "24g", 0.1408, 0.1408, 0.4164]], "relaxed_in": "r²SCAN", "starting_structure": "a guess, made by putting other elements into another crystal's structure, and relaxing or resizing it with learned potentials"}, "values": {"mean_charges_e": {"Mg": 1.76, "B": 2.44, "O": -1.67}, "charges_of_unlike_sites_e": {"O1": -1.73, "O2": -1.66}, "mean_basin_volumes_Å3": {"Mg": 5.2, "B": 1.1, "O": 14.0}}, "ground_state": {"method": "r²SCAN", "program": "our DFT code", "energy_above_hull_meV_per_atom": 19, "magnetic_order": "none"}, "run_times": {"this_property": ["Our DFT code, r²SCAN single point with Bader charges (23 atoms, 6×6×6 k-mesh): 29 s on 4 vCPUs (AMD EPYC)."]}}